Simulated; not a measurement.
{"subject": "Diffusion of Cu along the coincidence interface of Ru(0001) with β-Si3N4(0001)", "series": ["Solutes and the host's own atoms diffusing along the coincidence interface of Ru(0001) with β-Si3N4(0001), in which the moving element changes", "Diffusion of Cu along interfaces of Ru (hcp), in which the liner or cap changes"], "method": "Plane-wave PAW r²SCAN, at a cutoff of 510 eV, with no spin–orbit coupling, zero-point energy, tunnelling or entropy. The periodic cell has 318 sites and one defect, 13.5 Å from its images. Its size is fixed, as are the atoms at its second interface, 12.5 Å away. The perfect crystal's cell has 96 sites, and meshes that are about as dense. A learned potential proposed the defect's forms and the hops between them, some of several atoms at once, from 4.5 Å into the Ru, where heights are negative, to 1.0 Å beyond the interface. The guest wasn't tried on the sites of the Si3N4 or inside that, where it may lie lower. An optimiser of ours then relaxed on r²SCAN's forces the forms that might be lowest, and the forms and saddles of the lowest routes, aiming at 0.03 eV/Å, on 2 k-points and with a Gaussian smearing of 0.25 eV. Those runs had no spin. It passed by those of the host's hops that the potential, corrected by the case's DFT results, put about 0.3 eV or more under their route's top. Hops in which atoms pass from site to site in a ring round the cell were left out. Each relaxed hop was traced from end to end, in steps that move no atom by more than about 1 Å, so a short one may have no points but its ends and its top. No frequencies were calculated. Each energy is a single point on 16 k-points, with a search for lower electronic states, extrapolated from a smearing of 0.15 eV. There the program solves a few k-points and interpolates to the rest, and the search's trials take a coarser mesh. The other methods are such single points on r²SCAN's deciding structures, on 16 k-points, scaled to their own volume of Ru: PBEsol (480 eV, lengths × 0.9954) and RPBE (480 eV, lengths × 1.0116). Lengths, charges and moments are r²SCAN's. A route is a chain of hops that carries Cu on without end, at least partly along the named direction, and its migration barrier is its highest point over that defect's lowest form. A guest and its vacancy or extra atom travel together, within about half the cell's width, so routes on which they part are left out. Each activation energy counts from the lowest state in its own cell, so where the interface binds the mover it can have a higher one than the crystal and still carry more. An activation energy adds the cost of forming that defect from the lowest state of Cu in the same cell, with the host's atoms taken from or given to the perfect crystal.", "known_errors": "In random cases without a gap, a second search, twice as hard and on another potential, changed the easiest direction's value by 0.03 eV on average (2% of the mean value), and by over 0.1 eV in 4 of 32, and the other direction's by 0.02 eV on average (1% of the mean value), and by over 0.1 eV in 3 of 32. In tests, mostly of metals' grain boundaries, a new search in a cell of about twice the area changed the easiest direction's value by 0.15 eV on average (8% of the mean value), and by over 0.1 eV in 7 of 12, and the other direction's by 0.13 eV on average (6% of the mean value), and by over 0.1 eV in 3 of 11. One ordered boundary or interface at 0 K isn't a real one, which is more disordered and has many routes.", "lab_check": "This sort missed its lab check, of activation energies along wires' interfaces. Differences between liners or caps were off by 0.39 eV, or 128% of their measured size. Real liners and caps are often amorphous, and ours are crystals.", "clean_interface": {"method": "r²SCAN", "surface_cells_of_wire_and_partner": [25, 3], "angle_between_their_shortest_lattice_vectors_deg": 30.0, "wire_strain_percent": 0, "partner_principal_strains_percent": [2.6, 2.6], "wire_thickness_A": 12.5, "partner_thickness_A": 12.0, "wire_atoms_in_a_full_layer": 25, "wire_atoms_added_at_the_interface": 0, "wires_outer_layers": [{"atoms": 25, "spacing_from_the_partners_first_layer_A": 2.01}], "pairs_across_the_interface": {"Ru-N": {"shortest_A": 2.09, "within_2.6_A": {"pairs_per_nm2": 11.4, "mean_A": 2.26}}, "Ru-Si": {"shortest_A": 2.3, "within_3.08_A": {"pairs_per_nm2": 17.1, "mean_A": 2.69}}}, "work_of_separation_J_m2": 2.63, "work_of_parting_one_layer_within_the_wire_J_m2": 5.14, "found_by": "learned potentials' searches over translations and the number of the wire's atoms, with the lowest forms relaxed in r²SCAN. The orientation and termination were chosen, and the interface was kept sharp."}, "in_the_perfect_crystal": [{"defect": "Cu on a site", "searched": {"PET-MAD": {"starts": 5, "forms": 1}, "r²SCAN": {"forms": 1}}, "forms": [{"form": "A", "Cu": {"neighbours_A": {"Ru": [2.65, 2.65, 2.65, 2.65, 2.65, 2.65, 2.71, 2.71, 2.71, 2.71, 2.71, 2.71]}, "next_atom_beyond_those_A": 3.78, "Voronoi_volume_A3": 13.6, "from_the_nearest_Ru_site_A": 0.0, "Bader_charge_e": 0.07}, "over_the_lowest_form_eV": {"r²SCAN": 0.0}}], "lowest_form_over_the_lowest_state_of_Cu_here_eV": {"r²SCAN": 0.0, "PBEsol": 0.0, "RPBE": 0.0}}, {"defect": "Cu in place of Ru, with one Ru vacancy", "searched": {"PET-MAD": {"starts": 40, "forms": 9, "paths": 29}, "r²SCAN": {"forms": 6, "paths": 2, "further_tops_looked_at": 2}}, "forms": [{"form": "A", "Cu": {"neighbours_A": {"Ru": [2.62, 2.62, 2.65, 2.67, 2.67, 2.67, 2.67, 2.7, 2.7, 2.72, 2.72]}, "next_atom_beyond_those_A": 3.76, "Voronoi_volume_A3": 14.6, "from_the_nearest_Ru_site_A": 0.03, "Bader_charge_e": 0.06}, "emptiest_Ru_site_before_it_was_emptied": {"neighbours_A": {"Ru": [2.64, 2.64, 2.64, 2.64, 2.64, 2.64, 2.7, 2.7, 2.7, 2.7, 2.7, 2.7]}, "next_atom_beyond_those_A": 3.78, "Voronoi_volume_A3": 13.5}, "nearest_atom_to_that_site_now_A": 2.61, "Cu_to_that_A": 2.62, "over_the_lowest_form_eV": {"r²SCAN": 0.0}}, {"form": "B", "Cu": {"neighbours_A": {"Ru": [2.64, 2.64, 2.64, 2.64, 2.65, 2.65, 2.69, 2.7, 2.71, 2.72, 2.76]}, "next_atom_beyond_those_A": 3.75, "Voronoi_volume_A3": 14.6, "from_the_nearest_Ru_site_A": 0.02, "Bader_charge_e": 0.05}, "emptiest_Ru_site_before_it_was_emptied": {"neighbours_A": {"Ru": [2.64, 2.64, 2.64, 2.64, 2.64, 2.64, 2.7, 2.7, 2.7, 2.7, 2.7, 2.7]}, "next_atom_beyond_those_A": 3.78, "Voronoi_volume_A3": 13.5}, "nearest_atom_to_that_site_now_A": 2.61, "Cu_to_that_A": 2.69, "over_the_lowest_form_eV": {"r²SCAN": 0.03}}], "lowest_form_over_the_lowest_state_of_Cu_here_eV": {"r²SCAN": 2.62, "PBEsol": 2.84, "RPBE": 2.45}, "main_hops": [{"hop": 1, "between_forms": ["A", "A"], "atoms_that_move_A": [["Cu", 2.59]], "Cu_at_the_top": {"neighbours_A": {"Ru": [2.42, 2.42, 2.42, 2.42]}, "next_atom_beyond_those_A": 2.97, "Voronoi_volume_A3": 17.1, "Bader_charge_e": 0.15}, "top_over_its_two_ends_eV": {"r²SCAN": [1.29, 1.29]}, "top_over_the_lowest_form_eV": {"r²SCAN": 1.29}}, {"hop": 2, "between_forms": ["A", "B"], "atoms_that_move_A": [["Ru", 2.6]], "Ru_at_the_top": {"neighbours_A": {"Ru": [2.42, 2.45, 2.46], "Cu": [2.48]}, "next_atom_beyond_those_A": 2.92, "Voronoi_volume_A3": 17.2, "Bader_charge_e": 0.05}, "top_over_its_two_ends_eV": {"r²SCAN": [2.12, 2.09]}, "top_over_the_lowest_form_eV": {"r²SCAN": 2.12}}], "lowest_route_in_any_direction": {"hops_in_a_repeat": 6, "repeat_A": 4.26, "highest_hop": 2, "migration_barrier_eV": {"r²SCAN": 2.12, "PBEsol": 2.18, "RPBE": 1.98}}}, {"defect": "Cu as an interstitial, or on a site beside an interstitial Ru atom", "not_calculated": "The learned potential put this defect's forms, and any routes that it found, over 1 eV above another's."}], "at_the_interface": [{"defect": "Cu on a site", "searched": {"PET-MAD": {"starts": 34, "forms": 18}, "r²SCAN": {"forms": 3}}, "forms": [{"form": "A", "Cu": {"height_A": -0.94, "neighbours_A": {"Ru": [2.6, 2.62, 2.65, 2.65, 2.69, 2.69, 2.71, 2.71, 2.75], "Si": [2.91], "N": [3.01, 3.08]}, "next_atom_beyond_those_A": 3.48, "Voronoi_volume_A3": 15.2, "from_the_nearest_Ru_site_A": 0.14, "Bader_charge_e": 0.13}, "over_the_lowest_form_eV": {"r²SCAN": 0.0}}, {"form": "B", "Cu": {"height_A": -0.94, "neighbours_A": {"Ru": [2.59, 2.6, 2.6, 2.63, 2.63, 2.63, 2.7, 2.71, 2.71]}, "next_atom_beyond_those_A": 3.15, "Voronoi_volume_A3": 15.2, "from_the_nearest_Ru_site_A": 0.09, "Bader_charge_e": 0.13}, "over_the_lowest_form_eV": {"r²SCAN": 0.08}}], "lowest_form_over_the_lowest_state_of_Cu_here_eV": {"r²SCAN": 0.0, "PBEsol": 0.0, "RPBE": 0.0}}, {"defect": "Cu in place of Ru, with one Ru vacancy", "searched": {"PET-MAD": {"starts": 292, "forms": 267, "paths": 267}, "r²SCAN": {"forms": 25, "paths": 15, "further_tops_looked_at": 6}}, "forms": [{"form": "A", "Cu": {"height_A": -0.96, "neighbours_A": {"Ru": [2.59, 2.59, 2.62, 2.63, 2.66, 2.7, 2.76, 2.78], "Si": [2.91], "N": [3.0, 3.08]}, "next_atom_beyond_those_A": 3.49, "Voronoi_volume_A3": 16.5, "from_the_nearest_Ru_site_A": 0.14, "Bader_charge_e": 0.13}, "emptiest_Ru_site_before_it_was_emptied": {"height_A": -1.02, "neighbours_A": {"Ru": [2.55, 2.57, 2.61, 2.61, 2.61, 2.62, 2.68, 2.82, 2.85], "N": [3.03, 3.07], "Si": [3.04]}, "next_atom_beyond_those_A": 3.55, "Voronoi_volume_A3": 15.1}, "nearest_atom_to_that_site_now_A": 2.53, "Cu_to_that_A": 2.73, "over_the_lowest_form_eV": {"r²SCAN": 0.0}}, {"form": "B", "Cu": {"height_A": -0.92, "neighbours_A": {"Ru": [2.6, 2.62, 2.63, 2.65, 2.67, 2.75, 2.78, 2.82], "Si": [2.63], "N": [2.99, 3.08]}, "next_atom_beyond_those_A": 3.42, "Voronoi_volume_A3": 15.8, "from_the_nearest_Ru_site_A": 0.25, "Bader_charge_e": 0.1}, "emptiest_Ru_site_before_it_was_emptied": {"height_A": -1.07, "neighbours_A": {"N": [2.23], "Si": [2.38], "Ru": [2.52, 2.59, 2.62, 2.65, 2.68, 2.7, 2.78, 2.82, 2.82]}, "next_atom_beyond_those_A": 3.02, "Voronoi_volume_A3": 13.0}, "nearest_atom_to_that_site_now_A": 2.14, "Cu_to_that_A": 2.61, "over_the_lowest_form_eV": {"r²SCAN": 0.01}}, {"form": "C", "Cu": {"height_A": -1.1, "neighbours_A": {"Si": [2.22], "Ru": [2.52, 2.53, 2.59, 2.64, 2.65, 2.67, 2.7, 2.84]}, "next_atom_beyond_those_A": 3.07, "Voronoi_volume_A3": 14.2, "from_the_nearest_Ru_site_A": 0.1, "Bader_charge_e": -0.24}, "emptiest_Ru_site_before_it_was_emptied": {"height_A": -1.07, "neighbours_A": {"N": [2.23], "Si": [2.38], "Ru": [2.52, 2.59, 2.62, 2.65, 2.68, 2.7, 2.78, 2.82, 2.82]}, "next_atom_beyond_those_A": 3.02, "Voronoi_volume_A3": 13.0}, "nearest_atom_to_that_site_now_A": 2.13, "Cu_to_that_A": 2.66, "over_the_lowest_form_eV": {"r²SCAN": 0.07}}, {"form": "D", "Cu": {"height_A": -1.09, "neighbours_A": {"Si": [2.23], "Ru": [2.52, 2.55, 2.6, 2.61, 2.62, 2.64, 2.68, 2.68]}, "next_atom_beyond_those_A": 3.11, "Voronoi_volume_A3": 13.8, "from_the_nearest_Ru_site_A": 0.1, "Bader_charge_e": -0.29}, "emptiest_Ru_site_before_it_was_emptied": {"height_A": -0.91, "neighbours_A": {"N": [2.38, 2.84], "Si": [2.49, 2.83], "Ru": [2.58, 2.6, 2.61, 2.68, 2.7, 2.71, 2.73, 2.83, 2.87]}, "next_atom_beyond_those_A": 3.63, "Voronoi_volume_A3": 13.4}, "nearest_atom_to_that_site_now_A": 2.47, "Cu_to_that_A": 2.88, "over_the_lowest_form_eV": {"r²SCAN": 0.28}}, {"form": "E", "Cu": {"height_A": -0.77, "neighbours_A": {"N": [2.09]}, "next_atom_beyond_those_A": 2.64, "Voronoi_volume_A3": 16.0, "from_the_nearest_Ru_site_A": 0.17, "Bader_charge_e": 0.25}, "emptiest_Ru_site_before_it_was_emptied": {"height_A": -0.96, "neighbours_A": {"N": [2.49], "Ru": [2.56, 2.62, 2.62, 2.63, 2.66, 2.68, 2.71, 2.82, 2.85], "Si": [2.62]}, "next_atom_beyond_those_A": 3.4, "Voronoi_volume_A3": 14.9}, "nearest_atom_to_that_site_now_A": 2.47, "Cu_to_that_A": 2.74, "over_the_lowest_form_eV": {"r²SCAN": 0.69}}, {"form": "F", "Cu": {"height_A": -0.99, "neighbours_A": {"Ru": [2.58, 2.6, 2.6, 2.63, 2.65, 2.7, 2.73, 2.77], "Si": [2.59], "N": [2.73]}, "next_atom_beyond_those_A": 3.23, "Voronoi_volume_A3": 16.4, "from_the_nearest_Ru_site_A": 0.19, "Bader_charge_e": 0.1}, "emptiest_Ru_site_before_it_was_emptied": {"height_A": -0.93, "neighbours_A": {"N": [2.19], "Ru": [2.6, 2.62, 2.63, 2.64, 2.67, 2.71, 2.72, 2.73, 2.77]}, "next_atom_beyond_those_A": 3.14, "Voronoi_volume_A3": 14.1}, "nearest_atom_to_that_site_now_A": 2.37, "Cu_to_that_A": 2.82, "over_the_lowest_form_eV": {"r²SCAN": 1.2}}, {"form": "G", "Cu": {"height_A": -1.08, "neighbours_A": {"Si": [2.24], "Ru": [2.52, 2.56, 2.61, 2.61, 2.67, 2.68, 2.68, 2.91]}, "next_atom_beyond_those_A": 3.04, "Voronoi_volume_A3": 14.7, "from_the_nearest_Ru_site_A": 0.1, "Bader_charge_e": -0.21}, "emptiest_Ru_site_before_it_was_emptied": {"height_A": -0.93, "neighbours_A": {"N": [2.19], "Ru": [2.6, 2.62, 2.63, 2.64, 2.67, 2.71, 2.72, 2.73, 2.77]}, "next_atom_beyond_those_A": 3.14, "Voronoi_volume_A3": 14.1}, "nearest_atom_to_that_site_now_A": 2.35, "Cu_to_that_A": 2.64, "over_the_lowest_form_eV": {"r²SCAN": 1.26}}], "lowest_form_over_the_lowest_state_of_Cu_here_eV": {"r²SCAN": 1.07, "PBEsol": 1.13, "RPBE": 0.89}, "main_hops": [{"hop": 1, "between_forms": ["E", "F"], "atoms_that_move_A": [["Cu", 2.85]], "Cu_at_the_top": {"height_A": -0.62, "neighbours_A": {"Ru": [2.41, 2.47, 2.58], "N": [2.81, 3.01]}, "next_atom_beyond_those_A": 3.05, "Voronoi_volume_A3": 19.5, "Bader_charge_e": 0.28}, "top_over_its_two_ends_eV": {"r²SCAN": [1.49, 0.98]}, "top_over_the_lowest_form_eV": {"r²SCAN": 2.18}}, {"hop": 2, "between_forms": ["G", "D"], "atoms_that_move_A": [["Ru", 2.58]], "Ru_at_the_top": {"height_A": -0.88, "neighbours_A": {"N": [2.02], "Ru": [2.34, 2.48], "Cu": [2.64]}, "next_atom_beyond_those_A": 2.75, "Voronoi_volume_A3": 16.6, "Bader_charge_e": 0.34, "moment_muB": 1.0}, "top_over_its_two_ends_eV": {"r²SCAN": [1.0, 1.98]}, "top_over_the_lowest_form_eV": {"r²SCAN": 2.26}}, {"hop": 3, "between_forms": ["one that isn't listed", "one that isn't listed"], "atoms_that_move_A": [["Ru", 2.8]], "Ru_at_the_top": {"height_A": -1.11, "neighbours_A": {"Si": [2.3], "N": [2.32], "Ru": [2.43, 2.54, 2.75, 2.84, 2.88], "Cu": [2.45]}, "next_atom_beyond_those_A": 3.09, "Voronoi_volume_A3": 16.1, "Bader_charge_e": -0.15}, "top_over_the_lowest_form_eV": {"r²SCAN": 2.28}}], "lowest_route_along_[2-1-10]": {"hops_in_a_repeat": 27, "repeat_A": {"[2-1-10]": 6.76, "[01-10]": 11.71}, "highest_hop": 3, "migration_barrier_eV": {"r²SCAN": 2.28, "PBEsol": 2.43, "RPBE": 2.26}}, "lowest_route_along_[01-10]": {"hops_in_a_repeat": 27, "repeat_A": {"[2-1-10]": 6.76, "[01-10]": 11.71}, "highest_hop": 3, "migration_barrier_eV": {"r²SCAN": 2.28, "PBEsol": 2.43, "RPBE": 2.26}}}, {"defect": "Cu as an interstitial, or on a site beside an interstitial Ru atom", "searched": {"PET-MAD": {"starts": 266, "forms": 87, "paths": 317}, "r²SCAN": {"forms": 7, "paths": 7}}, "forms": [{"form": "A", "Cu": {"height_A": 1.15, "neighbours_A": {"N": [2.07, 2.09]}, "next_atom_beyond_those_A": 2.53, "Voronoi_volume_A3": 14.2, "from_the_nearest_Ru_site_A": 2.48, "Bader_charge_e": 0.55}, "over_the_lowest_form_eV": {"r²SCAN": 0.0}}, {"form": "B", "Cu": {"height_A": 1.03, "neighbours_A": {"N": [1.93, 2.0, 2.14], "Si": [2.24]}, "next_atom_beyond_those_A": 2.49, "Voronoi_volume_A3": 11.4, "from_the_nearest_Ru_site_A": 2.54, "Bader_charge_e": 0.37}, "host_atoms_well_off_their_sites": 1, "over_the_lowest_form_eV": {"r²SCAN": 0.54}}, {"form": "C", "Cu": {"height_A": 1.14, "neighbours_A": {"N": [1.85, 1.89]}, "next_atom_beyond_those_A": 2.22, "Voronoi_volume_A3": 11.3, "from_the_nearest_Ru_site_A": 2.42, "Bader_charge_e": 0.55}, "host_atoms_well_off_their_sites": 3, "over_the_lowest_form_eV": {"r²SCAN": 1.11}}], "lowest_form_over_the_lowest_state_of_Cu_here_eV": {"r²SCAN": 0.93, "PBEsol": 0.91, "RPBE": 1.01}, "main_hops": [{"hop": 1, "between_forms": ["B", "one that isn't listed"], "atoms_that_move_A": [["Cu", 2.46], ["Si", 0.91]], "Cu_at_the_top": {"height_A": 0.77, "neighbours_A": {"N": [1.91, 2.08, 2.49], "Ru": [2.26], "Si": [2.33, 2.49]}, "next_atom_beyond_those_A": 2.58, "Voronoi_volume_A3": 11.9, "Bader_charge_e": 0.38}, "top_over_the_lowest_form_eV": {"r²SCAN": 1.4}}, {"hop": 2, "between_forms": ["one that isn't listed", "C"], "atoms_that_move_A": [["Cu", 2.08]], "Cu_at_the_top": {"height_A": 1.0, "neighbours_A": {"N": [1.86, 2.07, 2.2], "Si": [2.18]}, "next_atom_beyond_those_A": 2.43, "Voronoi_volume_A3": 11.5, "Bader_charge_e": 0.42}, "top_over_the_lowest_form_eV": {"r²SCAN": 1.4}}, {"hop": 3, "between_forms": ["C", "B"], "atoms_that_move_A": [["Cu", 2.44]], "Cu_at_the_top": {"height_A": 1.57, "neighbours_A": {"N": [1.86, 2.15, 2.23, 2.29], "Si": [2.28]}, "next_atom_beyond_those_A": 2.53, "Voronoi_volume_A3": 11.1, "Bader_charge_e": 0.6}, "top_over_its_two_ends_eV": {"r²SCAN": [0.33, 0.91]}, "top_over_the_lowest_form_eV": {"r²SCAN": 1.45}}], "lowest_route_along_[2-1-10]": {"hops_in_a_repeat": 9, "repeat_A": {"[2-1-10]": 13.52, "[01-10]": 0.0}, "highest_hop": 3, "migration_barrier_eV": {"r²SCAN": 1.45, "PBEsol": 1.47, "RPBE": 1.32}}, "lowest_route_along_[01-10]": {"hops_in_a_repeat": 9, "repeat_A": {"[2-1-10]": 6.76, "[01-10]": 11.71}, "highest_hop": 3, "migration_barrier_eV": {"r²SCAN": 1.45, "PBEsol": 1.47, "RPBE": 1.32}}}], "result": {"in the perfect crystal": {"carried_in_r²SCAN_by": "Cu in place of Ru, with one Ru vacancy", "activation_energy_eV": {"r²SCAN": 4.74, "PBEsol": 5.02, "RPBE": 4.43}}, "along [2-1-10]": {"carried_in_r²SCAN_by": "Cu as an interstitial, or on a site beside an interstitial Ru atom", "activation_energy_eV": {"r²SCAN": 2.38, "PBEsol": 2.39, "RPBE": 2.33}}, "along [01-10]": {"carried_in_r²SCAN_by": "Cu as an interstitial, or on a site beside an interstitial Ru atom", "activation_energy_eV": {"r²SCAN": 2.38, "PBEsol": 2.39, "RPBE": 2.33}}, "easiest_top_over_the_lowest_state_in_the_perfect_crystal_eV": {"r²SCAN": 1.41, "PBEsol": 1.43, "RPBE": 1.39}, "easiest_direction_less_the_perfect_crystal_eV": {"r²SCAN": -2.37, "PBEsol": -2.63, "RPBE": -2.1}, "with_the_segregation_energy_counted": {"about": "That difference plus the segregation energy is the change in the activation energy of the flux of Cu, while it's dilute and in equilibrium with the perfect crystal. A strongly bound one soon fills its sites, and then gains less.", "easiest_direction_less_the_perfect_crystal_eV": {"r²SCAN": -3.34, "PBEsol": -3.59, "RPBE": -3.05}, "agreement": "The methods agree on the sign. In r²SCAN, PBEsol and RPBE that flux has a lower activation energy along the interface. They span 0.54 eV, or 15% of the largest."}, "log10_rates": {"about": "The common logarithm of (kT/h) exp(−E/kT), per second, with that activation energy as E. The prefactor is assumed, and entropies and correlation are left out, so it may be off by a few powers of ten.", "at_100_C": {"easiest direction": {"r²SCAN": -19.3, "PBEsol": -19.4, "RPBE": -18.6, "spread": 0.8}, "perfect crystal": {"r²SCAN": -51.1, "PBEsol": -54.9, "RPBE": -46.9, "spread": 8.0}}, "at_400_C": {"easiest direction": {"r²SCAN": -4.7, "PBEsol": -4.7, "RPBE": -4.3, "spread": 0.4}, "perfect crystal": {"r²SCAN": -22.3, "PBEsol": -24.4, "RPBE": -20.0, "spread": 4.4}}}}, "structures": {"of": "Cu as an interstitial, or on a site beside an interstitial Ru atom, at the interface, relaxed in r²SCAN", "cell_A": [[13.5215, 0.0, 0.0], [-6.7608, 11.71, 0.0], [0.0, 0.0, 24.551]], "interface_at_z_A": 12.28, "symbols": "Si Si Si N N N N Si Si Si N N N N Si Si Si N N N N Si Si Si N N N N Si Si Si N N N N Si Si Si N N N N Ru Ru Ru Ru Ru Ru Ru Ru Ru Ru Ru Ru Ru Ru Ru Ru Ru Ru Ru Ru Ru Ru Ru Ru Ru Si Si Si N N N N Si Si Si N N N N Si Si Si N N N N Si Si Si N N N N Si Si Si N N N N Si Si Si N N N N Si Si Si N N N N Si Si Si N N N N Si Si Si N N N N Si Si Si N N N N Si Si Si N N N N Si Si Si N N N N Si Si Si N N N N Si Si Si N N N N Si Si Si N N N N Si Si Si N N N N Si Si Si N N N N Si Si Si N N N N Ru Ru Ru Ru Ru Ru Ru Ru Ru Ru Ru Ru Ru Ru Ru Ru Ru Ru Ru Ru Ru Ru Ru Ru Ru Ru Ru Ru Ru Ru Ru Ru Ru Ru Ru Ru Ru Ru Ru Ru Ru Ru Ru Ru Ru Ru Ru Ru Ru Ru Ru Ru Ru Ru Ru Ru Ru Ru Ru Ru Ru Ru Ru Ru Ru Ru Ru Ru Ru Ru Ru Ru Ru Ru Ru Ru Ru Ru Ru Ru Ru Ru Ru Ru Ru Ru Ru Ru Ru Ru Ru Ru Ru Ru Ru Ru Ru Ru Ru Ru Ru Ru Ru Ru Ru Ru Ru Ru Ru Ru Ru Ru Ru Ru Ru Ru Ru Ru Ru Ru Ru Ru Ru Ru Ru Cu", "lowest_form_A": [[5.56, 6.4, 21.94], [5.19, 9.4, 21.88], [2.72, 7.6, 21.95], [4.49, 7.79, 22.01], [11.28, 1.07, 21.82], [6.95, 1.43, 21.82], [2.04, 9.21, 21.82], [-1.22, 10.32, 21.88], [5.22, 1.65, 21.95], [-4.0, 11.5, 21.94], [4.5, 0.03, 22.01], [4.53, 5.0, 21.82], [0.17, 5.33, 21.82], [2.06, 1.39, 21.82], [-1.19, 2.46, 21.95], [-1.56, 5.52, 21.94], [9.54, 3.7, 21.88], [-2.23, 3.9, 22.01], [-2.26, 8.89, 21.8], [6.95, 9.22, 21.8], [8.83, 5.32, 21.8], [7.97, 1.47, 23.22], [1.5, 10.07, 23.22], [10.8, 0.17, 23.22], [9.01, 0.0, 23.22], [2.04, 6.82, 23.37], [6.61, 6.43, 23.38], [4.72, 10.33, 23.2], [1.08, 5.34, 23.28], [1.6, 2.17, 23.28], [4.08, 4.2, 23.28], [2.25, 3.9, 23.21], [-4.5, 10.58, 23.38], [-0.18, 10.26, 23.2], [4.88, 2.63, 23.37], [7.9, 9.18, 23.23], [8.38, 6.16, 23.23], [-2.76, 8.08, 23.23], [-4.51, 7.81, 23.18], [8.97, 2.83, 23.2], [-0.17, 2.26, 23.37], [-2.11, 6.41, 23.38], [4.95, 10.17, 0.68], [10.39, 0.82, 0.84], [9.0, 3.11, 0.68], [7.59, 5.4, 0.71], [6.31, 7.77, 0.62], [-5.88, 10.24, 0.71], [-0.46, 0.89, 0.66], [-1.81, 3.14, 0.74], [-3.13, 5.49, 0.62], [-4.51, 7.81, 0.79], [-3.19, 10.16, 0.62], [2.24, 0.79, 0.64], [0.85, 3.18, 0.82], [-0.44, 5.47, 0.64], [-1.72, 7.78, 0.71], [-0.43, 10.15, 0.68], [4.94, 0.76, 0.74], [3.58, 3.05, 0.82], [2.33, 5.48, 0.82], [1.0, 7.76, 0.66], [2.27, 10.11, 0.84], [7.61, 0.78, 0.84], [6.22, 3.07, 0.66], [4.96, 5.45, 0.64], [3.63, 7.81, 0.74], [5.65, 6.36, 13.29], [5.29, 9.49, 13.31], [2.83, 7.53, 13.31], [4.61, 7.82, 13.34], [11.31, 1.2, 13.32], [6.77, 1.54, 13.4], [2.15, 9.1, 13.32], [-1.14, 10.13, 13.3], [5.03, 1.48, 13.34], [-4.06, 11.42, 13.28], [-2.26, 11.5, 13.38], [4.76, 4.84, 13.36], [0.16, 5.29, 13.22], [2.12, 1.38, 13.22], [-1.2, 2.59, 13.32], [-1.58, 5.58, 13.28], [9.39, 3.71, 13.3], [11.15, 3.96, 13.36], [-2.14, 8.74, 13.22], [7.0, 9.32, 13.25], [8.68, 5.28, 13.25], [7.92, 1.38, 14.66], [1.6, 10.05, 14.62], [10.77, 0.24, 14.62], [9.01, -0.01, 14.54], [2.28, 6.68, 14.72], [6.58, 6.4, 14.77], [4.73, 10.34, 14.7], [1.2, 5.29, 14.62], [1.57, 2.28, 14.62], [3.99, 4.07, 14.69], [2.26, 3.9, 14.52], [-4.53, 10.64, 14.75], [-0.15, 10.23, 14.71], [4.61, 2.42, 14.78], [7.99, 9.22, 14.65], [8.3, 6.21, 14.66], [-2.74, 7.95, 14.64], [-4.49, 7.8, 14.59], [8.93, 2.83, 14.72], [-0.17, 2.51, 14.72], [-2.04, 6.37, 14.75], [5.54, 6.38, 16.16], [5.22, 9.42, 16.12], [2.75, 7.6, 16.14], [4.5, 7.8, 16.11], [11.27, 1.04, 16.11], [6.97, 1.41, 16.14], [2.04, 9.22, 16.11], [-1.2, 10.25, 16.12], [5.21, 1.58, 16.18], [-4.01, 11.51, 16.15], [4.51, -0.03, 16.13], [4.52, 4.92, 16.14], [0.23, 5.33, 16.1], [2.02, 1.42, 16.1], [-1.2, 2.46, 16.14], [-1.53, 5.5, 16.14], [9.51, 3.7, 16.13], [11.27, 3.88, 16.11], [-2.24, 8.83, 16.09], [6.98, 9.24, 16.1], [8.79, 5.32, 16.11], [7.97, 1.42, 17.56], [1.54, 10.08, 17.54], [10.77, 0.18, 17.54], [9.02, -0.01, 17.53], [2.24, 6.76, 17.58], [6.54, 6.36, 17.59], [4.74, 10.28, 17.55], [1.21, 5.32, 17.54], [1.54, 2.28, 17.54], [4.01, 4.08, 17.57], [2.26, 3.89, 17.53], [-4.52, 10.67, 17.59], [-0.22, 10.25, 17.56], [4.74, 2.47, 17.6], [7.97, 9.23, 17.54], [8.3, 6.18, 17.54], [-2.75, 7.98, 17.53], [-4.5, 7.8, 17.52], [9.0, 2.86, 17.56], [-0.22, 2.45, 17.58], [-2.01, 6.37, 17.58], [5.55, 6.37, 19.03], [5.22, 9.41, 18.99], [2.75, 7.61, 19.03], [4.51, 7.8, 19.03], [11.29, 1.03, 18.98], [6.98, 1.44, 18.99], [2.02, 9.22, 18.98], [-1.21, 10.28, 18.99], [5.22, 1.61, 19.05], [-4.01, 11.52, 19.03], [4.51, -0.01, 19.04], [4.52, 4.93, 19.0], [0.22, 5.34, 18.98], [2.02, 1.42, 18.99], [-1.21, 2.47, 19.02], [-1.54, 5.51, 19.02], [9.52, 3.71, 19.0], [-2.25, 3.9, 19.03], [-2.24, 8.83, 18.97], [6.98, 9.25, 18.97], [8.78, 5.32, 18.98], [7.98, 1.43, 20.42], [1.53, 10.09, 20.41], [10.78, 0.18, 20.41], [9.02, -0.0, 20.44], [2.24, 6.76, 20.47], [6.54, 6.37, 20.47], [4.73, 10.27, 20.42], [1.21, 5.33, 20.42], [1.54, 2.28, 20.42], [4.01, 4.09, 20.43], [2.25, 3.9, 20.44], [-4.51, 10.66, 20.47], [-0.23, 10.28, 20.42], [4.73, 2.48, 20.48], [7.98, 9.23, 20.4], [8.3, 6.19, 20.4], [-2.75, 7.99, 20.4], [-4.51, 7.81, 20.42], [9.02, 2.86, 20.42], [-0.22, 2.46, 20.47], [-2.03, 6.38, 20.46], [3.63, 10.94, 2.86], [8.99, 1.59, 2.86], [7.65, 3.89, 2.76], [6.31, 6.27, 2.84], [4.98, 8.61, 2.74], [6.3, 10.95, 2.76], [11.74, 1.58, 2.79], [10.34, 3.92, 2.74], [9.01, 6.2, 2.76], [7.63, 8.62, 2.75], [-4.49, 10.92, 2.84], [0.92, 1.54, 2.78], [-0.49, 3.94, 2.8], [-1.83, 6.24, 2.84], [-3.12, 8.61, 2.76], [-1.8, 10.9, 2.74], [3.6, 1.51, 2.81], [2.25, 3.91, 2.82], [0.88, 6.25, 2.78], [-0.43, 8.59, 2.76], [0.89, 10.91, 2.86], [6.29, 1.57, 2.79], [4.97, 3.93, 2.78], [3.66, 6.27, 2.8], [2.26, 8.57, 2.78], [4.97, 10.14, 4.92], [10.37, 0.8, 4.93], [9.01, 3.15, 4.92], [7.66, 5.46, 4.9], [6.3, 7.83, 4.91], [7.65, 10.16, 4.9], [-0.46, 0.79, 4.92], [11.71, 3.13, 4.93], [10.35, 5.46, 4.92], [-4.51, 7.81, 4.9], [-3.14, 10.15, 4.92], [2.25, 0.78, 4.91], [0.88, 3.12, 4.92], [-0.46, 5.48, 4.91], [-1.8, 7.82, 4.9], [-0.47, 10.15, 4.92], [4.96, 0.78, 4.93], [3.62, 3.12, 4.92], [2.25, 5.49, 4.92], [0.9, 7.81, 4.92], [2.26, 10.14, 4.93], [7.64, 0.78, 4.93], [6.31, 3.13, 4.92], [4.96, 5.47, 4.91], [3.61, 7.82, 4.93], [3.6, 10.94, 7.08], [9.02, 1.57, 7.08], [7.66, 3.91, 7.06], [6.32, 6.26, 7.07], [4.94, 8.6, 7.07], [6.3, 10.94, 7.06], [11.74, 1.56, 7.08], [10.37, 3.9, 7.07], [9.02, 6.27, 7.04], [7.67, 8.59, 7.04], [-4.51, 10.94, 7.08], [0.9, 1.58, 7.09], [-0.44, 3.9, 7.09], [-1.8, 6.27, 7.08], [-3.17, 8.6, 7.04], [-1.8, 10.96, 7.07], [3.61, 1.59, 7.09], [2.25, 3.91, 7.04], [0.9, 6.26, 7.08], [-0.46, 8.61, 7.06], [0.89, 10.95, 7.08], [6.31, 1.59, 7.09], [4.95, 3.91, 7.08], [3.59, 6.25, 7.07], [2.23, 8.6, 7.08], [4.95, 10.17, 9.2], [10.37, 0.79, 9.2], [9.02, 3.12, 9.19], [7.72, 5.48, 9.14], [6.32, 7.83, 9.14], [7.62, 10.11, 9.15], [-0.43, 0.76, 9.24], [-1.75, 3.1, 9.2], [10.35, 5.48, 9.15], [-4.51, 7.82, 9.23], [-3.15, 10.15, 9.15], [2.25, 0.82, 9.16], [0.9, 3.1, 9.26], [-0.43, 5.47, 9.16], [-1.83, 7.87, 9.15], [-0.45, 10.17, 9.21], [4.96, 0.87, 9.22], [3.62, 3.15, 9.25], [2.22, 5.49, 9.23], [0.86, 7.82, 9.24], [2.23, 10.17, 9.2], [7.66, 0.81, 9.21], [6.32, 3.18, 9.24], [4.94, 5.47, 9.14], [3.54, 7.8, 9.18], [3.54, 10.96, 11.25], [9.04, 1.53, 11.26], [7.73, 4.01, 11.28], [6.36, 6.28, 11.1], [4.89, 8.5, 11.21], [6.38, 10.88, 11.3], [11.72, 1.44, 11.28], [10.49, 3.92, 11.21], [9.04, 6.21, 11.31], [7.59, 8.61, 11.31], [-4.52, 10.89, 11.11], [0.96, 1.52, 11.36], [-0.34, 3.92, 11.38], [-1.84, 6.28, 11.11], [-3.12, 8.65, 11.31], [-1.87, 11.05, 11.23], [3.55, 1.69, 11.41], [2.26, 3.94, 11.25], [0.84, 6.23, 11.36], [-0.55, 8.58, 11.32], [0.92, 10.99, 11.25], [6.42, 1.65, 11.29], [4.93, 4.03, 11.32], [3.53, 6.26, 11.24], [2.13, 8.68, 11.28], [6.43, 3.58, 13.42]], "top_of_the_easiest_route_A": [[5.56, 6.4, 21.94], [5.19, 9.4, 21.88], [2.72, 7.6, 21.95], [4.49, 7.79, 22.01], [11.28, 1.07, 21.82], [6.95, 1.43, 21.82], [2.04, 9.21, 21.82], [-1.22, 10.32, 21.88], [5.22, 1.65, 21.95], [-4.0, 11.5, 21.94], [4.5, 0.03, 22.01], [4.53, 5.0, 21.82], [0.17, 5.33, 21.82], [2.06, 1.39, 21.82], [-1.19, 2.46, 21.95], [-1.56, 5.52, 21.94], [9.54, 3.7, 21.88], [-2.23, 3.9, 22.01], [-2.26, 8.89, 21.8], [6.95, 9.22, 21.8], [8.83, 5.32, 21.8], [7.97, 1.47, 23.22], [1.5, 10.07, 23.22], [10.8, 0.17, 23.22], [9.01, 0.0, 23.22], [2.04, 6.82, 23.37], [6.61, 6.43, 23.38], [4.72, 10.33, 23.2], [1.08, 5.34, 23.28], [1.6, 2.17, 23.28], [4.08, 4.2, 23.28], [2.25, 3.9, 23.21], [-4.5, 10.58, 23.38], [-0.18, 10.26, 23.2], [4.88, 2.63, 23.37], [7.9, 9.18, 23.23], [8.38, 6.16, 23.23], [-2.76, 8.08, 23.23], [-4.51, 7.81, 23.18], [8.97, 2.83, 23.2], [-0.17, 2.26, 23.37], [-2.11, 6.41, 23.38], [4.95, 10.17, 0.68], [10.39, 0.82, 0.84], [9.0, 3.11, 0.68], [7.59, 5.4, 0.71], [6.31, 7.77, 0.62], [-5.88, 10.24, 0.71], [-0.46, 0.89, 0.66], [-1.81, 3.14, 0.74], [-3.13, 5.49, 0.62], [-4.51, 7.81, 0.79], [-3.19, 10.16, 0.62], [2.24, 0.79, 0.64], [0.85, 3.18, 0.82], [-0.44, 5.47, 0.64], [-1.72, 7.78, 0.71], [-0.43, 10.15, 0.68], [4.94, 0.76, 0.74], [3.58, 3.05, 0.82], [2.33, 5.48, 0.82], [1.0, 7.76, 0.66], [2.27, 10.11, 0.84], [7.61, 0.78, 0.84], [6.22, 3.07, 0.66], [4.96, 5.45, 0.64], [3.63, 7.81, 0.74], [5.73, 6.41, 13.29], [5.39, 9.56, 13.32], [2.99, 7.58, 13.37], [4.74, 7.92, 13.37], [11.41, 1.3, 13.37], [6.85, 1.28, 13.3], [2.22, 9.1, 13.34], [-1.05, 10.2, 13.29], [5.14, 1.54, 13.31], [-3.99, 11.46, 13.28], [-2.2, 11.55, 13.36], [4.58, 5.07, 13.23], [0.56, 5.92, 13.32], [2.21, 1.43, 13.25], [-0.74, 2.33, 13.29], [-1.12, 5.77, 13.23], [8.39, 3.82, 13.19], [12.26, 4.0, 13.09], [-2.06, 8.79, 13.2], [7.09, 9.36, 13.25], [8.97, 5.42, 13.42], [7.93, 1.33, 14.62], [1.68, 10.06, 14.64], [10.84, 0.29, 14.62], [9.1, 0.01, 14.54], [2.54, 6.74, 14.83], [6.66, 6.4, 14.76], [4.83, 10.4, 14.71], [1.41, 5.44, 14.69], [1.75, 2.32, 14.7], [4.09, 4.15, 14.62], [2.35, 3.95, 14.56], [-4.46, 10.7, 14.76], [-0.08, 10.23, 14.71], [4.75, 2.51, 14.71], [8.08, 9.3, 14.66], [8.41, 6.32, 14.73], [-2.64, 7.99, 14.61], [-4.39, 7.89, 14.63], [8.75, 2.93, 14.67], [0.02, 2.37, 14.83], [-1.89, 6.41, 14.68], [5.63, 6.41, 16.16], [5.32, 9.48, 16.13], [2.89, 7.67, 16.21], [4.63, 7.87, 16.17], [11.3, 1.08, 16.12], [7.01, 1.39, 16.12], [2.13, 9.26, 16.14], [-1.12, 10.28, 16.12], [5.27, 1.62, 16.14], [-3.92, 11.54, 16.17], [4.59, 0.0, 16.11], [4.62, 4.95, 16.11], [0.32, 5.37, 16.1], [2.19, 1.46, 16.16], [-1.13, 2.46, 16.12], [-1.44, 5.54, 16.1], [9.46, 3.76, 16.1], [11.29, 3.9, 15.95], [-2.16, 8.85, 16.08], [7.07, 9.29, 16.1], [8.85, 5.39, 16.16], [8.0, 1.43, 17.54], [1.6, 10.11, 17.56], [10.81, 0.21, 17.54], [9.06, 0.02, 17.54], [2.31, 6.79, 17.61], [6.59, 6.38, 17.61], [4.8, 10.33, 17.56], [1.28, 5.36, 17.56], [1.6, 2.31, 17.56], [4.08, 4.11, 17.54], [2.32, 3.93, 17.54], [-4.46, 10.69, 17.59], [-0.16, 10.27, 17.57], [4.8, 2.5, 17.58], [8.03, 9.26, 17.55], [8.35, 6.22, 17.58], [-2.69, 8.0, 17.52], [-4.45, 7.83, 17.54], [9.02, 2.89, 17.53], [-0.18, 2.48, 17.59], [-1.96, 6.38, 17.54], [5.58, 6.4, 19.04], [5.26, 9.44, 18.99], [2.78, 7.63, 19.06], [4.54, 7.82, 19.05], [11.31, 1.05, 18.99], [7.01, 1.46, 18.98], [2.05, 9.24, 19.0], [-1.18, 10.29, 18.99], [5.25, 1.63, 19.03], [-3.98, 11.54, 19.04], [4.54, 0.01, 19.03], [4.56, 4.95, 18.99], [0.26, 5.36, 18.98], [2.04, 1.43, 19.0], [-1.18, 2.48, 19.02], [-1.5, 5.53, 19.0], [9.54, 3.72, 18.98], [-2.22, 3.91, 18.98], [-2.2, 8.84, 18.96], [7.02, 9.27, 18.97], [8.81, 5.34, 19.0], [7.99, 1.44, 20.41], [1.54, 10.1, 20.42], [10.79, 0.19, 20.41], [9.03, 0.01, 20.44], [2.25, 6.77, 20.48], [6.56, 6.38, 20.48], [4.75, 10.28, 20.42], [1.22, 5.34, 20.43], [1.55, 2.3, 20.43], [4.03, 4.1, 20.42], [2.27, 3.91, 20.44], [-4.5, 10.67, 20.47], [-0.22, 10.29, 20.43], [4.75, 2.49, 20.47], [7.99, 9.24, 20.41], [8.31, 6.2, 20.41], [-2.74, 8.0, 20.39], [-4.49, 7.81, 20.42], [9.04, 2.87, 20.41], [-0.21, 2.48, 20.48], [-2.01, 6.38, 20.45], [3.62, 10.94, 2.86], [8.98, 1.58, 2.86], [7.64, 3.89, 2.76], [6.3, 6.27, 2.84], [4.98, 8.6, 2.73], [6.29, 10.94, 2.76], [11.73, 1.58, 2.79], [10.33, 3.92, 2.73], [9.0, 6.2, 2.75], [7.61, 8.61, 2.76], [-4.5, 10.91, 2.84], [0.9, 1.54, 2.78], [-0.5, 3.94, 2.8], [-1.84, 6.23, 2.84], [-3.13, 8.61, 2.76], [-1.82, 10.9, 2.73], [3.58, 1.5, 2.8], [2.24, 3.9, 2.82], [0.86, 6.24, 2.78], [-0.44, 8.58, 2.76], [0.88, 10.9, 2.86], [6.28, 1.56, 2.78], [4.95, 3.92, 2.78], [3.64, 6.26, 2.81], [2.25, 8.56, 2.78], [4.95, 10.13, 4.92], [10.35, 0.78, 4.92], [8.99, 3.13, 4.91], [7.64, 5.45, 4.89], [6.28, 7.82, 4.92], [7.62, 10.14, 4.92], [-0.48, 0.77, 4.92], [11.68, 3.12, 4.93], [10.33, 5.45, 4.9], [-4.54, 7.8, 4.9], [-3.17, 10.14, 4.92], [2.22, 0.77, 4.9], [0.86, 3.11, 4.92], [-0.48, 5.46, 4.91], [-1.83, 7.81, 4.9], [-0.5, 10.13, 4.92], [4.93, 0.76, 4.93], [3.59, 3.1, 4.92], [2.23, 5.47, 4.92], [0.88, 7.8, 4.93], [2.24, 10.13, 4.93], [7.62, 0.77, 4.92], [6.28, 3.11, 4.92], [4.94, 5.46, 4.9], [3.58, 7.81, 4.93], [3.56, 10.91, 7.08], [8.98, 1.54, 7.06], [7.62, 3.89, 7.04], [6.27, 6.24, 7.06], [4.9, 8.58, 7.07], [6.26, 10.92, 7.07], [11.7, 1.53, 7.08], [10.34, 3.89, 7.05], [8.99, 6.25, 7.03], [7.64, 8.56, 7.06], [-4.56, 10.92, 7.08], [0.86, 1.55, 7.09], [-0.48, 3.88, 7.08], [-1.85, 6.24, 7.08], [-3.21, 8.57, 7.05], [-1.84, 10.92, 7.07], [3.56, 1.57, 7.08], [2.21, 3.9, 7.04], [0.87, 6.23, 7.08], [-0.49, 8.58, 7.07], [0.86, 10.91, 7.08], [6.26, 1.55, 7.06], [4.89, 3.9, 7.06], [3.55, 6.23, 7.09], [2.2, 8.57, 7.09], [4.9, 10.14, 9.22], [10.31, 0.74, 9.2], [8.98, 3.08, 9.15], [7.65, 5.46, 9.09], [6.27, 7.8, 9.15], [7.57, 10.1, 9.16], [-0.48, 0.75, 9.26], [-1.86, 3.07, 9.18], [10.28, 5.44, 9.15], [-4.56, 7.78, 9.25], [-3.22, 10.12, 9.16], [2.21, 0.8, 9.15], [0.86, 3.07, 9.22], [-0.49, 5.46, 9.16], [-1.88, 7.84, 9.17], [-0.5, 10.14, 9.21], [4.89, 0.82, 9.2], [3.56, 3.13, 9.27], [2.19, 5.46, 9.25], [0.82, 7.8, 9.24], [2.18, 10.12, 9.22], [7.6, 0.77, 9.17], [6.21, 3.12, 9.14], [4.89, 5.44, 9.15], [3.5, 7.76, 9.22], [3.48, 10.91, 11.26], [8.96, 1.5, 11.21], [7.57, 3.89, 11.1], [6.34, 6.25, 11.1], [4.87, 8.47, 11.23], [6.32, 10.86, 11.34], [11.61, 1.42, 11.28], [10.33, 3.86, 11.23], [8.96, 6.14, 11.32], [7.57, 8.59, 11.32], [-4.58, 10.91, 11.13], [0.85, 1.56, 11.54], [-0.58, 3.89, 11.17], [-1.88, 6.25, 11.12], [-3.18, 8.63, 11.32], [-1.94, 11.02, 11.2], [3.5, 1.66, 11.4], [0.82, 6.2, 11.32], [-0.61, 8.57, 11.33], [0.85, 10.97, 11.28], [6.34, 1.63, 11.24], [4.92, 3.98, 11.35], [3.51, 6.15, 11.42], [2.1, 8.64, 11.3], [2.17, 3.9, 11.26], [10.57, 4.04, 13.84]]}, "run_times": ["search for forms and paths on the learned potential PET-MAD, 24 runs (95 to 319 atoms): 2 to 3,589 s each on 8 vCPUs (AMD EPYC, AMD EPYC 9755, Intel Xeon).", "search for forms and paths on the learned potential PET-MAD, 4 runs (317 to 319 atoms): 2 to 13,308 s each on 16 vCPUs (AMD EPYC, AMD EPYC 9755).", "r²SCAN relaxations of forms, paths and saddles in the DFT code, 53 runs (317 to 319 atoms): 234 to 5,220 s each on 16 vCPUs (AMD EPYC, AMD EPYC 9755, Intel Xeon, Intel Xeon 6975P-C).", "r²SCAN single point, with a search for lower electronic states, in the DFT code, 16 runs (317 to 319 atoms): 104 to 161 s each on one H100.", "PBEsol stresses of the perfect crystal, for its lattice, in the DFT code (2 atoms): 13 s on 16 vCPUs (AMD EPYC).", "PBEsol single point, with a search for lower electronic states, in the DFT code, 9 runs (317 to 319 atoms): 54 to 86 s each on one H100.", "RPBE stresses of the perfect crystal, for its lattice, in the DFT code (2 atoms): 13 s on 16 vCPUs (AMD EPYC).", "RPBE single point, with a search for lower electronic states, in the DFT code, 9 runs (317 to 319 atoms): 58 to 79 s each on one H100.", "r²SCAN relaxations of forms, paths and saddles in the DFT code, 9 runs (319 atoms): 17 to 60 s each on one H100.", "force constants on the learned potential PET-MAD, from which DFT's optimiser starts, 7 runs (319 atoms): 126 to 194 s each on 8 vCPUs (AMD EPYC 9755).", "r²SCAN single point, with a search for lower electronic states, in the DFT code, 2 runs (319 atoms): 1,486 to 1,707 s each on 32 vCPUs (AMD EPYC).", "r²SCAN single point, with a search for lower electronic states, in the DFT code (318 atoms): 100 s on one H200.", "PBEsol single point, with a search for lower electronic states, in the DFT code (318 atoms): 60 s on one H200.", "RPBE single point, with a search for lower electronic states, in the DFT code (318 atoms): 60 s on one H200.", "r²SCAN relaxations of forms, paths and saddles in the DFT code, 7 runs (95 to 96 atoms): 172 to 1,282 s each on 8 vCPUs (AMD EPYC, Intel Xeon).", "r²SCAN single point, with a search for lower electronic states, in the DFT code, 6 runs (95 to 96 atoms): 584 to 2,326 s each on 8 vCPUs (AMD EPYC, Intel Xeon).", "PBEsol single point, with a search for lower electronic states, in the DFT code, 5 runs (95 to 96 atoms): 355 to 711 s each on 8 vCPUs (AMD EPYC, Intel Xeon).", "RPBE single point, with a search for lower electronic states, in the DFT code, 5 runs (95 to 96 atoms): 338 to 1,721 s each on 8 vCPUs (AMD EPYC, Intel Xeon)."]}